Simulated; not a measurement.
{"subject": "a clean grain boundary", "material": "TiN (rock salt)", "boundary": "Σ3 (22-1)/(001)[1-10] asymmetric tilt boundary", "method": "Plane-wave PAW DFT in our DFT code, at 0 K, without vibrations or spin–orbit coupling. The cell is a periodic bicrystal of 72 atoms, with two equivalent boundaries about 13 Å apart. r²SCAN relaxed its atoms (to 0.01 eV/Å, from a shaken start in place of the program's test for saddles) and its third vector, with the other two held at r²SCAN's bulk lattice. The boundary's energy is the bicrystal's excess over the perfect crystal, on the same k-points in the plane. The work of separation is the energy to part one boundary into two faces in the same repeat, so it has no plastic work and no larger reconstruction. The faces are as the cut leaves them, and may keep part of the boundary. r²SCAN relaxed the faces on a coarser mesh, and their energy is on the bicrystal's. The values in PBEsol and RPBE are single points on r²SCAN's structures, scaled evenly to each method's own bulk volume. The bicrystal's mesh has 128 k-points, a Gaussian smearing of 0.15 eV is extrapolated to none, and the smooth cutoff's middle is 510 eV in r²SCAN, 480 eV in PBEsol and 480 eV in RPBE. The search for lower electronic states was on for these energies.", "search": "Potentials only proposed the structures. 1,499 trials, many with annealing, varied the grains' slide and the boundary's number of atoms, in repeats of up to 2 coincidence cells, at the crystal's own composition. Most ran on the learned potential NEP89, and the learned potential PET-MAD ranked the best. The first two searches, which were independent, ended on the same energy. r²SCAN relaxed 4 candidates, and this is the lowest that ended soundly, or the simplest within 0.003 J/m² plus 0.7% of it. The cut is the weakest that the potential found among 49 flat and wavy ones.", "lab_check": "Our energies of conducting compounds' boundaries have no lab check, as we found no usable measurement.", "our_tests": "These are of samples from all our crystals. Of 62 boundaries searched again, about three times as long and from other seeds, 4 fell by 3 to 5% in energy and no other by over 1%. In 30, grains 1.7 times as thick changed the energy by 1.3% on average (at most 6.5%), and the excess volume by 0.03 Å (10% of its mean). Relaxing 13 again, with no symmetry and the program's own tolerances and test for saddles, left 12 within 0.5%, while one grain of the other transformed. On six, VASP's r²SCAN was within 3% of our DFT code's in the work of separation, and in the energy within 4%, or 0.003 J/m² for a twin of 0.02.", "doubts": ["Its work of separation is an upper bound, as a larger repeat or a further search may find a weaker cut."], "geometry": {"disorientation_deg": 60.0, "lower_grain's_directions": {"x": "[1-10]", "y": "[-1-1-4]"}, "r²SCAN_lattice_constants_A": [4.232, 4.232, 4.232], "in_series": ["the misorientation of the (111) twin, on other planes through [1-10], at 54.7° (the plane's inclination to (111))"]}, "boundary_energy_J_m2": {"r²SCAN": 2.3, "PBEsol": 2.471, "RPBE": 1.938}, "work_of_separation_J_m2": {"r²SCAN": 2.31, "PBEsol": 2.36, "RPBE": 1.66}, "agreement": "The methods agree on the sign of the boundary's energy, and span 23% of r²SCAN's value. The methods agree on the sign of the work of separation, and span 30% of r²SCAN's value.", "r²SCAN_plain_faces": {"about": "r²SCAN relaxed the perfect crystal's slab, 14 Å thick or more and in its smallest repeat, at the flat cut on this plane that the potential found weakest. Where the grains' planes differ, it's the mean of their two slabs. The work to those faces is the work of that cleaving less the boundary's energy.", "work_of_cleaving_the_perfect_crystal_J_m2": 4.64, "work_of_separation_to_those_faces_J_m2": 2.34}, "r²SCAN_form": {"about": "A bond joins unlike atoms within 2.64 Å, so any between like atoms go uncounted. An atom is disturbed if its nearest shells, of twelve or more atoms, lie, as a root mean square, over a tenth of the shortest bond from their places in either grain. A hole's radius is the distance from its middle to the nearest nucleus. Counts are for one boundary.", "excess_volume_A3_per_A2": 0.59, "repeat_in_coincidence_cells": 1, "repeat's_area_A2": 26.9, "the_boundary's_plane_is": "no mirror or glide plane", "disturbed_atoms_per_nm2": 52.1, "net_bonds_missing_per_nm2": 22.3, "bonds_cut_in_separation_per_nm2": 7.4, "shortest_distances_A": {"bicrystal": {"N–N": 2.86, "N–Ti": 1.97, "Ti–Ti": 2.87}, "bulk": {"N–N": 2.99, "N–Ti": 2.12, "Ti–Ti": 2.99}}, "roomiest_hole's_radius_A": {"bicrystal": 1.99, "bulk": 1.83}}, "r²SCAN_sites": {"about": "The 12 most disturbed of the boundary's unlike sites, and then the bulk's.", "columns": ["element", "height_over_the_boundary_A", "in_each_repeat", "bonds", "shortest_bond_A", "mean_bond_A", "voronoi_volume_A3", "bader_charge_e"], "rows": [["N", -0.51, 1, 4, 1.97, 2.0, 11.5, -1.6], ["Ti", -0.52, 1, 4, 2.0, 2.05, 12.1, 1.45], ["Ti", -1.2, 1, 4, 1.97, 2.05, 12.2, 1.52], ["N", -1.18, 1, 4, 1.98, 2.02, 12.0, -1.61], ["N", 1.54, 1, 6, 2.06, 2.14, 9.8, -1.9], ["Ti", 1.48, 1, 6, 2.0, 2.12, 9.4, 1.97], ["Ti", 1.66, 1, 5, 2.04, 2.11, 11.0, 1.55], ["N", -1.85, 1, 6, 2.07, 2.09, 9.2, -1.89], ["N", 1.63, 1, 5, 2.09, 2.1, 11.0, -1.75], ["Ti", -1.66, 1, 6, 1.98, 2.11, 9.4, 2.0], ["N", 1.66, 1, 5, 2.06, 2.1, 10.8, -1.69], ["Ti", 1.67, 1, 5, 2.02, 2.1, 11.0, 1.82], ["Ti", "bulk", null, 6, 2.12, 2.12, 9.5, 1.83], ["N", "bulk", null, 6, 2.12, 2.12, 9.5, -1.83]]}, "r²SCAN_other_forms": [{"repeat_in_coincidence_cells": 2, "boundary_energy_J_m2": 2.307, "excess_volume_A3_per_A2": 0.55}, {"repeat_in_coincidence_cells": 1, "boundary_energy_J_m2": 2.348, "excess_volume_A3_per_A2": 0.63}], "r²SCAN_structure": {"about": "The relaxed bicrystal, in Cartesian Å. One boundary lies at z = 13.28, and the other at about 0.", "cell": [[2.993, 0.0, 0.0], [0.0, 8.978, 0.0], [0.0, -2.284, 26.568]], "atoms": ["N 2.24 3.34 1.01", "Ti 0.75 7.78 1.02", "N 0.75 0.69 1.68", "Ti 2.24 5.18 1.70", "Ti 0.75 2.61 2.16", "N 2.24 7.26 2.35", "N 0.75 4.75 3.00", "Ti 2.24 0.25 3.01", "N 2.24 2.25 3.68", "Ti 0.75 6.77 3.71", "Ti 2.24 4.24 4.41", "N 0.75 -0.25 4.45", "Ti 0.75 1.74 5.12", "N 2.24 6.23 5.14", "N 0.75 3.74 5.82", "Ti 2.24 8.22 5.87", "N 2.24 1.25 6.52", "Ti 0.75 5.73 6.56", "Ti 2.24 3.25 7.22", "N 0.75 7.73 7.26", "Ti 0.75 0.76 7.91", "N 2.24 5.24 7.96", "N 0.75 2.75 8.64", "Ti 2.24 7.24 8.66", "N 2.24 0.25 9.33", "Ti 0.75 4.74 9.37", "Ti 2.24 2.21 10.08", "N 0.75 6.73 10.11", "Ti 0.75 -0.25 10.78", "N 2.24 4.23 10.79", "N 0.75 1.72 11.44", "Ti 2.24 6.37 11.62", "Ti 0.75 3.79 12.08", "N 2.24 -0.69 12.10", "Ti 2.24 1.20 12.77", "N 0.75 5.64 12.77", "Ti 0.75 5.59 14.77", "N 2.24 1.10 14.82", "N 2.24 4.12 14.91", "N 2.24 7.10 14.95", "Ti 0.75 2.66 14.95", "Ti 0.75 -0.47 14.95", "Ti 2.24 1.10 16.93", "N 0.75 -0.40 16.97", "N 0.75 2.60 16.99", "N 0.75 5.59 17.00", "Ti 2.24 4.11 17.02", "Ti 2.24 7.05 17.04", "N 2.24 1.10 19.10", "Ti 0.75 2.59 19.11", "Ti 0.75 -0.39 19.12", "Ti 0.75 5.59 19.12", "N 2.24 7.08 19.14", "N 2.24 4.09 19.14", "N 0.75 2.60 21.21", "N 0.75 -0.39 21.21", "Ti 2.24 1.10 21.23", "Ti 2.24 7.08 21.24", "Ti 2.24 4.10 21.24", "N 0.75 5.59 21.26", "Ti 0.75 -0.36 23.31", "Ti 0.75 2.58 23.33", "N 2.24 1.10 23.36", "N 2.24 4.09 23.36", "N 2.24 -1.88 23.39", "Ti 0.75 5.59 23.42", "Ti 2.24 -1.82 25.40", "N 0.75 -0.40 25.41", "Ti 2.24 4.04 25.41", "N 0.75 2.57 25.44", "N 0.75 5.59 25.53", "Ti 2.24 1.10 25.59"]}, "notes_on_the_results": {"doubts": ["In r²SCAN, PBEsol and RPBE the cleaved cell is spin-polarised."]}, "run_times": ["search for the boundary's low forms, on the learned potential NEP89 (in LAMMPS) and the learned potential PET-MAD, 2 runs: 734 to 739 s each on 16 vCPUs (AMD EPYC, Intel Xeon).", "r²SCAN relaxation of the bulk, in our DFT code (2 atoms): 16 s on 16 vCPUs (AMD EPYC).", "r²SCAN relaxation of one form of the boundary, with single points of it and of the perfect crystal, in our DFT code, 3 runs (72 to 76 atoms): 187 to 394 s each on 16 vCPUs (AMD EPYC).", "r²SCAN relaxation of one form of the boundary, with single points of it and of the perfect crystal, in our DFT code (148 atoms): 314 s on 32 vCPUs (AMD EPYC).", "r²SCAN single points of the bicrystal and the perfect crystal, in our DFT code, 2 runs (38 to 42 atoms): 759 to 1,719 s each on 16 vCPUs (AMD EPYC, Intel Xeon 6975P-C).", "search for the weakest cut, on the learned potential PET-MAD (72 atoms): 52 s on 16 vCPUs (AMD EPYC).", "r²SCAN relaxation and single point of the cleaved cell, in our DFT code, 2 runs (40 to 72 atoms): 1,166 to 1,585 s each on 16 vCPUs (AMD EPYC, Intel Xeon Platinum 8488C).", "PBEsol relaxation of the bulk, in our DFT code (2 atoms): 14 s on 16 vCPUs (AMD EPYC).", "PBEsol single points of the bicrystal and the perfect crystal, in our DFT code (38 atoms): 1,886 s on 16 vCPUs (Intel Xeon).", "PBEsol single point of the cleaved cell, in our DFT code (72 atoms): 818 s on 16 vCPUs (Intel Xeon).", "RPBE relaxation of the bulk, in our DFT code (2 atoms): 17 s on 16 vCPUs (AMD EPYC).", "RPBE single points of the bicrystal and the perfect crystal, in our DFT code (38 atoms): 1,235 s on 16 vCPUs (Intel Xeon Platinum 8488C).", "RPBE single point of the cleaved cell, in our DFT code (72 atoms): 525 s on 16 vCPUs (Intel Xeon 6975P-C).", "r²SCAN single points of the bicrystal and the perfect crystal, in our DFT code (148 atoms): 1,062 s on 32 vCPUs (AMD EPYC).", "search for the perfect crystal's weakest flat cut, on the learned potential PET-MAD (40 atoms): 20 s on 8 vCPUs (AMD EPYC).", "r²SCAN relaxation and single point of the cleaved cell, in our DFT code (14 atoms): 103 s on 8 vCPUs (AMD EPYC)."]}